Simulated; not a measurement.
{"film": "amorphous In–Ga–Zn oxide (In:Ga:Zn = 2:3:1)", "defect": "one F in place of an O", "series": "F atoms in place of O in amorphous In–Ga–Zn oxide (In:Ga:Zn = 2:3:1), from site to site", "method": "Plane-wave PAW DFT in our DFT code, at the one k-point (¼, ¼, ¼) and at the film's own fixed lattice. r²SCAN found the structures, with the middle of a smooth cutoff at 330 eV in the searches and then at 540 eV. HSE06, DD-PBE0 and HISS are single points at those structures, at 510 eV. DD-PBE0 has 1/ε∞ = 0.282 of exact exchange, by the film's calculated ε∞, and HISS is a double range-separated hybrid. An even number of electrons was relaxed without spin, and then tested for a lower magnetic state in r²SCAN, but not in the hybrids. \"HSE06, relaxed\" is no single point, but has each structure converged again in HSE06. At each charge DFT relaxed starting structures about the site. Where a first round of those gave a form of the wanted sort, with an even number of electrons, a learned potential proposed more. The lowest form of that sort was taken, which needn't be the lowest in the cell. Where hops were searched, it then settled, step by step, into any lower minimum that it reaches with its charge kept, either over less than 0.2 eV or, if that minimum is no hop away, by a way no higher than its lowest hop. The film wasn't annealed about it. At +1 it's the ion F⁻ at the chosen O's site, or within 2.5 Å of it. At −1, r²SCAN searched for a form that traps two further electrons on metals, of which one lies within 4.2 Å of that site or of the ion. Where there is none, or the level (+1/−1) lies over the conduction edge, it's a shallow donor as far as this search shows, and any such trap is at most metastable. Its starts had the ion at or beside its site, so that form and level are for an ion that has had no time to diffuse away. Parting into a neutral vacancy and a distant ion is often lower, and is estimated apart, where both were calculated. That adds the vacancy's formation energy to that of the added ion that is its cell's lowest in r²SCAN, with no interaction or barrier. Charge 0 wasn't searched, since all three traps of one electron that we tested gave it to the band in a larger cell. A hop moves the defect by over 1.5 Å, or changes which anions are bonded to each other. It keeps its charge all the way, and in r²SCAN has a barrier back of at least 0.15 eV. Ways on which the charge leaves for a band weren't aimed at, and don't count. A move of under 2.5 Å counts only if the ion both loses a metal and gains one. Changing places with an O was hardly searched. A hop may only cross the void that it's in, and leaving that can take several times as much, so the lowest doesn't show how mobile it is. Its hops were aimed at places between the film's atoms. Most leave its own site vacant, though an O may move in. Those by way of a second vacancy, which may be far lower, weren't searched. A hop's barrier is r²SCAN's highest saddle over the start, with no zero-point energy or correction for images. Where it has several, those within 0.1 eV of that one were tested too, and some lower ones, as where its prefactor is large. Its rate adds the waiting time over any of them that lengthens the wait by a quarter or more in some method. An untested one may still be the slowest. A rate is along that one way, and counts no time in any minimum but the start. A hop's end may fall further. A single hop may be undone, so these aren't the activation energies of diffusion. Climbing-image nudged elastic bands (NEBs) ran towards the likeliest neighbouring minima. A saddle was sought at each hump, and any that converged was relaxed down both sides, until saddles, or NEBs with no hump, joined the two ends, or a few rounds had run. The lowest hops found are given, with each sort of end in turn. Rates are from harmonic transition-state theory with quantum modes and no thermal expansion, times Skodje and Truhlar's tunnelling factor for a parabolic barrier. A prefactor is one saddle's rate divided by exp(−barrier/kT), so it includes the zero-point energy, which the barrier leaves out. Every method's rate has r²SCAN's prefactor, in which any other mode within 15 cm⁻¹ of zero counts as 15. The modes are the whole cell's, at the lower cutoff. Structures and charges are r²SCAN's. A way that was still unjoined after a few rounds of NEBs was dropped, unless those put it under every joined hop, in which case more were run. In, Ga and Zn count as bonded to O, F or N within 2.65, 2.35 and 2.5 Å, and to Cl within 0.35 more. Two anions are bonded within 2.1 Å, or 2.3 with Cl. A metal's count of O leaves out an added O₂. Its bond to O is broken or made if it passes that length by 0.15 Å on both sides.", "film's_making": "The film is modelled by 8 cubic, periodic and stoichiometric cells of 174 atoms, with no surface and no hydrogen of their own. A learned potential cooled each from a melt, at 10 K/ps from 1,900 to 700 K, at no pressure. r²SCAN relaxed the cells to zero pressure, though a cube keeps a shear stress of about 1 GPa, and aged them: it put a vacancy (neutral, and +2) or a proton at each O, or a hydride beside each metal atom, relaxed, undid that and relaxed again, and kept any form that was over 0.04 eV lower with no O–O or metal–metal bond. A wider search can still find lower ones. A sputtered or ALD film isn't made so, and its structure may differ.", "known_errors": "At 14 sites of seven such defects in two compositions, r²SCAN's search was repeated with about twice the starts and paths. Two, of F and Cl in an O's place, found lower starts and hadn't ended. Of the others' 14 lowest barriers, eight stayed within 0.05 eV, and six fell, by 3 to 23%, so a lower hop is often missed. Converged again in cells four times as large, in r²SCAN at the lower cutoff, 13 barriers moved by 0.06 eV (root mean square; 4% of their mean), and one of them by about 20%. Another, which moves 26 atoms, didn't converge there. At the same structures, 94 r²SCAN barriers, none of them O₂'s, differed in VASP by 0.05 eV (root mean square; 4% of their mean), and the oxide ion's by 9%. Against the RPA at the same structures, 131 barriers of F, Cl, N₂ and the oxide ion differed by 8% in r²SCAN, 4% in HSE06, 5% in DD-PBE0 and 14% in HISS (root mean squares, over their mean of 1.3 eV). These defects' prefactors weren't tested, and nor was the harmonic approximation.", "lab_check": "We know of no measured barrier or rate that is surely this defect's, so these values are unchecked.", "cell": {"atoms": "In24 Ga36 Zn12 O102", "side_Å": 12.92, "film's_density_g/cm³": 5.81}, "site": "cell 8, site 117 (In2Ga2), an O that was chosen at random, apart from its cell's others", "charges": [{"charge": "+1", "start": {"it_is": "a fluoride ion", "its_anions": [{"atom": "F", "its_metals_(and_how_many_O_each_has)": "Ga at 2.01 Å (4 O), In at 2.23 Å (5 O), In at 2.47 Å (5 O)", "Bader_charge_e": -0.8}]}, "search": "18 relaxations at neighbouring places, 24 NEBs and 26 saddles, some of which may be the same", "hops": [{"hop": "F moves to another place", "its_move_Å": 2.38, "its_metals": {"kept": "Ga", "lost": "In2", "gained": "In2Zn"}, "from_its_site_at_the_start_and_the_end_Å": [0.3, 2.5], "an_O_ends_within_1_Å_of_where_it_was": false, "saddles_on_the_way": 3, "film's_change": {"furthest_move": "F by 2.38 Å", "move_over_0.5_Å": "1 F, 7 O, 3 Ga and 1 In", "bonds_broken": "4 In–O, 3 Ga–O and 3 Zn–O", "bonds_made": "3 In–O, 6 Ga–O and 1 Zn–O"}, "saddle": {"its_unstable_mode_moves_most": "F", "its_anions": [{"atom": "F", "its_metals_(and_how_many_O_each_has)": "Ga at 1.87 Å (4 O), Zn at 2.11 Å (4 O), In at 2.54 Å (6 O)", "Bader_charge_e": -0.81}], "atoms_within_3.5_Å_of_the_moving_F_xyz": "F 0.00 0.00 0.00; Ga -0.07 1.31 1.33; Zn -0.08 -0.79 -1.96; O -0.84 -2.17 -0.67; O -1.87 1.32 0.89; O 2.20 -1.21 0.14; In -2.49 -0.42 -0.27; O 1.38 0.79 -2.09; O 0.34 2.67 0.07; O -0.70 -0.02 2.63; O -1.60 0.49 -2.26; In -0.38 2.20 -1.77; In 0.94 -2.81 0.44; Ga 2.64 -0.40 -1.45; O 1.31 1.69 2.45; In 3.00 0.16 1.69", "imaginary_wavenumber_cm⁻¹": 61}, "end": {"it_is": "a fluoride ion", "its_anions": [{"atom": "F", "its_metals_(and_how_many_O_each_has)": "Ga at 2.00 Å (4 O), In at 2.08 Å (4 O), Zn at 2.29 Å (4 O), In at 2.44 Å (5 O)", "Bader_charge_e": -0.79}]}, "end_over_the_start_eV": {"r²SCAN": 0.45, "HSE06": 0.61, "DD-PBE0": 0.65, "HISS": 0.8, "HSE06, relaxed": 0.62}, "barrier_eV": {"r²SCAN": 1.26, "HSE06": 1.3, "DD-PBE0": 1.32, "HISS": 1.39, "HSE06, relaxed": 1.29}, "barrier's_range_across_methods": {"eV": 0.13, "percent_of_their_mean": 10}, "zero-point_change_eV": -0.02, "rates": {"100 °C": {"prefactor_THz": 83.0, "log10_of_the_rate_per_second": {"r²SCAN": -3.1, "HSE06": -3.7, "DD-PBE0": -3.9, "HISS": -4.9, "HSE06, relaxed": -3.5}, "range_in_decades": 1.8}, "250 °C": {"prefactor_THz": 80.0, "log10_of_the_rate_per_second": {"r²SCAN": 1.8, "HSE06": 1.4, "DD-PBE0": 1.2, "HISS": 0.5, "HSE06, relaxed": 1.4}, "range_in_decades": 1.3}, "400 °C": {"prefactor_THz": 80.0, "log10_of_the_rate_per_second": {"r²SCAN": 4.5, "HSE06": 4.2, "DD-PBE0": 4.0, "HISS": 3.5, "HSE06, relaxed": 4.2}, "range_in_decades": 1.0}}}], "barriers_of_the_other_hops_that_were_found,_in_r²SCAN_at_the_lower_cutoff_eV": [1.79, 2.84, 3.1, 3.27]}], "note_on_the_runs": "A run of rough relaxations has up to four, with the time of all and the steps of the longest.", "run_times": ["rough r²SCAN relaxations of a search, in our DFT code, 5 runs (174 atoms): 778 to 1,662 s each on 4 vCPUs (AMD EPYC, AMD EPYC 9755, Intel Xeon).", "rough r²SCAN bands, with their saddles and descents, in our DFT code, 24 runs (174 atoms): 430 to 6,047 s each on 4 vCPUs (AMD EPYC, AMD EPYC 9755, Intel Xeon).", "r²SCAN saddle search and single point, in our DFT code (174 atoms): 187 s on 8 vCPUs (AMD EPYC).", "single points in HSE06, DD-PBE0, HISS, with the search for lower states, in our DFT code, 2 runs (174 atoms): 43 to 53 s each on one H100.", "HSE06 saddle search and single point, in our DFT code (174 atoms): 68 s on one H100.", "r²SCAN relaxation and single point, in our DFT code (174 atoms): 512 s on 8 vCPUs (Intel Xeon).", "HSE06 relaxation and single point, in our DFT code (174 atoms): 23 s on one H100.", "the whole cell's rough r²SCAN force constants, by finite differences, in our DFT code, 2 runs (174 atoms): 228 to 230 s each on one H100."]}